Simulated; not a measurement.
{"formula": "CaB2S3O13", "space_group": "P2_1/m", "property": "effective masses", "method": {"name": "r²SCAN without spin–orbit coupling or phonons, as the bare bands' conductivity masses, averaged over each edge's carriers at 300 K", "program": "The DFT code and BoltzTraP2 26.3.1", "known_error": "We have no test on bands as narrow as its holes', whose masses depend strongly on the functional, and whose real carriers often hop as small polarons, while in our tests the electrons' masses of 12 semiconductors were 8% off HSE06's."}, "notes": ["A carrier's mass is the harmonic mean over directions.", "The distance to the next band is the least at one k-point, among the states within 0.1 eV of the edge.", "Values are capped at 50 mₑ. A heavier mass is only rough, and the interpolation's noise can make it far too light.", "Coordinates of k are in the reciprocal axes of the conventional cell.", "The remaining notes are on the crystal's structure and ground state.", "The gap in r²SCAN is typically 20 to 30% too narrow, by our tests."], "values": {"electron_mass_mₑ": 0.64, "electron_masses_by_direction_mₑ": {"at 6° from c": 0.55, "at 6° from the normal to the bc plane": 0.63, "along b": 0.79}, "electron_density_of_states_mass_mₑ": 0.63, "effective_density_of_conduction_states_at_300_K_per_cm3": 1.3e+19, "conduction_bottom_at": "Γ", "distance_to_the_next_conduction_band_eV": 0.27, "hole_mass_mₑ": 9.8, "hole_masses_by_direction_mₑ": {"along b": 4.3, "at 27° from the normal to the bc plane": 16, "at 4° from [10−1]": "over 50"}, "hole_density_of_states_mass_mₑ": 10, "effective_density_of_valence_states_at_300_K_per_cm3": 8.3e+20, "valence_top_at": "zone-boundary point k = (0.5, 0, −0.5)", "distance_to_the_next_valence_band_eV": 0.0}, "structure": {"cell": {"a": 4.422, "b": 11.811, "c": 8.576, "beta": 106.45}, "sites": [["Ca", "2e", 0.2092, 0.25, 0.0853], ["B", "4f", 0.1314, 0.1449, 0.6682], ["S", "2e", 0.7895, 0.25, 0.399], ["S", "4f", 0.2931, 0.556, 0.1908], ["O", "2e", 0.1374, 0.25, 0.7479], ["O", "2e", 0.46, 0.25, 0.3888], ["O", "2e", 0.8328, 0.25, 0.2377], ["O", "4f", -0.0042, 0.0526, 0.7457], ["O", "4f", 0.0461, 0.6475, 0.5075], ["O", "4f", 0.2428, 0.6335, 0.0559], ["O", "4f", 0.3585, 0.0587, 0.1558], ["O", "4f", 0.4485, 0.1011, 0.6648]], "relaxed_in": "r²SCAN", "starting_structure": "a guess, made by putting other elements into another crystal's structure, and relaxing or resizing it with learned potentials"}, "ground_state": {"method": "r²SCAN", "program": "dft", "energy_above_hull_meV_per_atom": 0, "magnetic_order": "none"}, "notes_on_the_results": {"notes": ["Holes, whose edge lies at the zone-boundary point k = (0.5, 0, −0.5): 4.29 mₑ along b, 16.5 at 27° from the normal to the bc plane and 80 at 4° from [10−1], with a harmonic mean of 9.80. Their density-of-states mass, with all bands and valleys, is 10.3 mₑ. At the edge's own wavevector, the next band lies 0.11 eV lower. Among the states within 0.1 eV of the edge, that vertical distance falls to zero."]}, "run_times": {"this_property": ["r²SCAN single point with band energies, 5 runs (38 atoms, 20 k-points): from 17 s (bands at 46 k-points) to 88 s (bands at 320 k-points) on 16 vCPUs (AMD EPYC), summing to 3.3 min.", "BoltzTraP2, band interpolation and Boltzmann transport (38 atoms, 12 bands, 531 irreducible k-points): 7 s on 4 vCPUs (AMD EPYC).", "Together these used 54 vCPU-minutes."]}}